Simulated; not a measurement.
{"material": "amorphous Si₅₂Y₄₂Al₆ oxynitride with 12% N", "family": "silicate, aluminate and oxynitride glasses", "design": {"Al": 6, "Mg": 0, "Sr": 0, "La": 0, "Y": 42, "Sc": 0, "Ta": 0, "Ti": 0, "nitrogen": 12}, "nominal_atomic_percent": {"Si": 19.55, "Y": 15.79, "Al": 2.25, "O": 54.92, "N": 7.49}, "method": "One small cell of this glass, which a learned potential quenched from the melt. r²SCAN in the DFT code relaxed the atoms without spin, in a cell whose volume the potential had set, and HSE06 was run on the result. A gap lies between a cell's highest filled and lowest empty levels at Γ, so tail and defect states count. The formation energy is from the elements' crystals and O₂ and N₂ molecules, with no correction. The quench is many orders of magnitude faster than any real melt's, and the glass has no hydrogen or pores, so a deposited film may be denser or lighter. This composition may crystallise, unmix or lose nitrogen when it is really melted.", "check_against_measurements": "None of these values has been checked against measurements.", "atoms_in_the_cell": {"Al": 2, "N": 6, "O": 42, "Si": 15, "Y": 12}, "shows_crystalline_order": false, "formation_energy_ev_per_atom": -3.033, "r2scan_gap_ev": 4.085, "hse06_gap_ev": 4.954, "relaxation": {"converged": true, "steps": 7, "energy_change_ev": -0.098, "largest_force_left_ev_per_angstrom": 0.047}, "structure_from_the_learned_potential": {"cubic_cell_side_angstrom": 10.062, "positions_angstrom": {"Al": [[8.168, 7.352, 6.636], [0.107, 1.729, 6.115]], "N": [[6.335, 7.968, 6.829], [0.951, 1.197, 1.175], [4.898, 5.955, 8.531], [5.678, 3.313, 8.16], [4.773, 3.78, 0.699], [9.623, 7.988, 7.656]], "O": [[2.442, 1.216, 3.659], [6.074, 8.43, 0.062], [7.024, 0.29, 4.095], [3.106, 1.228, 9.659], [2.695, 4.074, 2.297], [9.111, 5.953, 2.76], [9.425, 1.179, 4.606], [6.929, 7.245, 2.811], [3.679, 2.913, 5.595], [7.013, 4.936, 0.074], [9.856, 2.989, 7.353], [1.088, 8.617, 4.985], [2.432, 9.11, 0.862], [2.088, 7.237, 8.411], [0.782, 3.545, 9.796], [7.504, 5.788, 7.222], [1.873, 1.132, 6.296], [4.049, 9.256, 7.891], [3.281, 7.508, 5.667], [2.407, 3.639, 7.825], [7.479, 2.893, 3.513], [9.142, 0.593, 7.234], [5.039, 4.848, 3.237], [1.518, 5.788, 5.08], [5.152, 5.602, 5.87], [9.229, 8.52, 2.58], [8.569, 7.365, 4.992], [9.524, 3.331, 1.991], [6.307, 0.318, 8.209], [1.07, 3.073, 4.971], [7.337, 2.274, 5.847], [4.153, 6.392, 1.467], [2.407, 7.424, 3.119], [0.924, 9.896, 8.821], [0.521, 5.39, 7.839], [6.311, 1.019, 0.696], [5.074, 0.309, 5.842], [5.017, 1.824, 3.506], [8.644, 2.205, 9.97], [8.337, 9.505, 9.577], [4.663, 9.245, 3.409], [9.893, 6.748, 10.041]], "Si": [[0.469, 6.844, 8.592], [0.85, 3.844, 8.227], [8.483, 7.331, 3.414], [2.383, 2.114, 4.996], [9.421, 9.531, 8.346], [5.545, 4.518, 9.356], [7.898, 1.624, 4.445], [5.391, 0.373, 4.163], [10.04, 2.503, 0.721], [5.488, 9.371, 7.116], [6.715, 9.877, 9.795], [5.941, 6.293, 7.179], [1.825, 0.323, 0.055], [1.976, 7.284, 4.648], [4.116, 4.815, 1.87]], "Y": [[1.095, 9.466, 2.842], [2.053, 9.02, 6.915], [5.695, 3.605, 4.916], [3.546, 1.972, 1.767], [3.965, 2.026, 7.795], [4.844, 7.138, 3.602], [0.692, 4.581, 3.294], [7.691, 2.41, 7.973], [7.135, 3.008, 1.394], [3.044, 5.516, 6.848], [3.927, 7.741, 9.839], [7.908, 6.88, 0.758]]}}, "structure_relaxed_by_dft": {"cubic_cell_side_angstrom": 10.062, "positions_angstrom": {"Al": [[8.177, 7.347, 6.624], [0.115, 1.746, 6.121]], "N": [[6.353, 7.98, 6.825], [0.942, 1.199, 1.183], [4.899, 5.961, 8.516], [5.674, 3.319, 8.128], [4.739, 3.765, 0.672], [9.639, 7.975, 7.641]], "O": [[2.448, 1.243, 3.667], [6.09, 8.418, 0.057], [7.03, 0.271, 4.102], [3.079, 1.242, 9.646], [2.718, 4.093, 2.347], [9.112, 5.983, 2.745], [9.436, 1.172, 4.615], [6.933, 7.258, 2.821], [3.673, 2.949, 5.59], [6.987, 4.921, 0.065], [9.87, 2.975, 7.39], [1.084, 8.62, 4.984], [2.437, 9.125, 0.847], [2.095, 7.234, 8.407], [0.794, 3.545, 9.823], [7.501, 5.798, 7.227], [1.879, 1.142, 6.292], [4.054, 9.226, 7.886], [3.268, 7.504, 5.647], [2.418, 3.646, 7.841], [7.471, 2.859, 3.534], [9.142, 0.578, 7.222], [5.088, 4.826, 3.214], [1.498, 5.81, 5.08], [5.175, 5.636, 5.848], [9.216, 8.539, 2.588], [8.57, 7.343, 4.985], [9.516, 3.338, 2.001], [6.291, 0.334, 8.207], [1.055, 3.085, 4.983], [7.322, 2.248, 5.864], [4.167, 6.387, 1.472], [2.349, 7.414, 3.106], [0.924, 9.886, 8.819], [0.532, 5.381, 7.859], [6.317, 1.011, 0.689], [5.076, 0.333, 5.845], [5.022, 1.82, 3.5], [8.634, 2.223, 9.979], [8.334, 9.508, 9.556], [4.671, 9.233, 3.439], [9.914, 6.761, 10.053]], "Si": [[0.479, 6.837, 8.605], [0.866, 3.841, 8.252], [8.478, 7.347, 3.411], [2.374, 2.142, 4.999], [9.424, 9.517, 8.335], [5.523, 4.511, 9.34], [7.903, 1.597, 4.471], [5.402, 0.373, 4.151], [10.028, 2.51, 0.733], [5.491, 9.378, 7.105], [6.715, 9.871, 9.786], [5.946, 6.313, 7.176], [1.812, 0.329, 0.056], [1.963, 7.293, 4.637], [4.141, 4.81, 1.868]], "Y": [[1.066, 9.472, 2.85], [2.05, 9.008, 6.894], [5.714, 3.596, 4.906], [3.5, 1.989, 1.768], [3.974, 2.013, 7.8], [4.874, 7.127, 3.631], [0.682, 4.61, 3.283], [7.682, 2.389, 7.976], [7.121, 2.988, 1.413], [3.063, 5.488, 6.811], [3.941, 7.724, 9.84], [7.9, 6.85, 0.752]]}}, "run_times": ["a learned potential's quench at 7 K/ps in LAMMPS, 4 melts to a run, 4 runs (399 atoms): 3,751 to 3,900 s each on 4 vCPUs (AMD EPYC).", "a learned potential's quench of 6 small cells in LAMMPS (80 atoms): 214 s on 4 vCPUs (AMD EPYC).", "r²SCAN relaxation, 6 runs (77 to 80 atoms): 21 to 57 s each on 16 vCPUs (AMD EPYC, Intel Xeon).", "r²SCAN single point, 6 runs (77 to 80 atoms): 7 to 15 s each on 16 vCPUs (AMD EPYC, Intel Xeon).", "HSE06 single point, 6 runs (77 to 80 atoms): 12 to 33 s each on 16 vCPUs (AMD EPYC, Intel Xeon)."]}